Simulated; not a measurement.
{"formula": "Sr2AtO6H", "space_group": "P1", "property": "Bader charges", "method": {"name": "r²SCAN, with Bader's analysis of the density", "program": "our DFT code", "known_error": "In our tests on over 100 crystals, our DFT code's and VASP's mean charges of an element differed by 0.01 e in the median, and by about 0.3 e at most, in perchlorates, where our DFT code's match a calculation with all the electrons."}, "notes": ["Sites are numbered by element in the order of the structure's list, and are given only where an element's atoms differ by 0.05 e or more.", "A Bader charge is not an oxidation state: in a salt it's usually smaller, and in an alloy it also counts how the atoms share the space.", "Our own script averages the atoms' charges, and gives any maximum of the density on a bond between two like atoms of a non-metal or metalloid to those atoms.", "The values leave out spin–orbit coupling.", "The remaining notes are on the crystal's structure and ground state.", "Nearly all the compounds of At from which the hull is built are copies of like elements' compounds, so a missing competing phase is likelier than usual.", "Spin–orbit coupling, left out unless a result names it, is strong in At. In our r²SCAN tests it raised four astatides' formation energies by 0.2 eV per At atom, lowered KAtF₄'s by as much, and narrowed the astatides' gaps by up to 0.9 eV.", "The gap in r²SCAN is typically 20 to 30% too narrow, by our tests."], "values": {"mean_charges_e": {"Sr": 1.67, "At": 3.23, "O": -1.2, "H": 0.62}, "charges_of_unlike_sites_e": {"O1": -1.18, "O2": -1.27, "O3": -1.2, "O4": -1.2, "O5": -1.18, "O6": -1.15}, "mean_basin_volumes_Å3": {"Sr": 17.3, "At": 11.4, "O": 15.8, "H": 1.9}}, "structure": {"cell": {"a": 5.327, "b": 5.913, "c": 5.922, "alpha": 94.65, "beta": 114.7, "gamma": 116.71}, "sites": [["Sr", "1a", 0, 0, 0], ["Sr", "1a", 0.0453, 0.5734, 0.4699], ["At", "1a", 0.5291, 0.294, 0.7287], ["O", "1a", 0.0577, 0.1368, 0.4746], ["O", "1a", 0.4419, 1.0123, 0.3974], ["O", "1a", 0.4245, 0.9913, 0.8678], ["O", "1a", 0.6151, 0.5834, 0.5695], ["O", "1a", 0.6179, 0.5345, 0.0345], ["O", "1a", 0.9818, 0.3954, 0.8818], ["H", "1a", 0.6369, 1.0143, 0.4232]], "relaxed_in": "r²SCAN", "starting_structure": "a guess, made by putting other elements into another crystal's structure, with its cell estimated from like compounds, by learned potentials and a fit to DFT's volumes"}, "ground_state": {"method": "r²SCAN", "program": "our DFT code", "energy_above_hull_meV_per_atom": 58, "magnetic_order": "none"}, "run_times": {"this_property": ["Our DFT code, r²SCAN single point with Bader charges (10 atoms, 288 k-points): 23 s on 16 vCPUs (Intel Xeon)."]}}